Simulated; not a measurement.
{"series": "Adsorption of Si2Cl6 on NHx-ended nitrides", "what_changes": "the nitride", "about": "These values are gathered from the members' own records, and the series may have further members that aren't given here. A pair of members is compared in the methods that have both. The methods disagree on it if two put it in opposite orders, each by more than any stated margin, and it's otherwise too close to tell if one is within that margin. Signs are counted likewise. A percentage is null where the mean size is within the margin. Agreement between methods doesn't show that they're right.", "quantities": [{"quantity": "adsorption energy, in eV", "methods_and_checks": ["Plane-wave PAW DFT, with one adsorbate in a periodic slab's cell. A learned potential proposed the poses, r²SCAN+rVV10 relaxed the best, and the other functionals took its lowest structure, which they relaxed again on metals and left as it was elsewhere, so another form may be lower in them. Each value is for the lowest structure found in which the adsorbate stays whole, counted from the clean slab and the free adsorbate, and is negative for binding. A member that reacted in every start, or in effect in its lowest structure, is missing. Reactions weren't searched for and no barrier was calculated, so a member with no remark on a lower product may be only metastable too. Members can also differ in their cell, as each one's coverage shows, and unlike surfaces in their slab's thickness and in how fully they're ended."], "members": [{"member": "AlN(0001), with NH₂ on three in four of the top Al atoms and NH₃ on the rest", "note": "1.0 per nm²; no bond to the surface; the search also met a lower product of a reaction, at -1.46 eV in r²SCAN+rVV10; its class is unchecked against measurements", "r²SCAN+rVV10": -0.53, "rev-vdW-DF2": -0.45, "RPBE-D3": -0.5, "HSE06-D3": -0.63, "ωB97M-V": -0.6}, {"member": "β-Si₃N₄(0001) with 6.0 NH₂ and 6.0 NH per nm²", "note": "0.7 per nm²; Si bonded to the surface's N at 1.74 Å, hydrogen-bonded, with 1 N–H bond of the slab opened; its class is unchecked against measurements", "r²SCAN+rVV10": -0.88, "rev-vdW-DF2": -0.73, "RPBE-D3": -0.72, "HSE06-D3": -1.12, "ωB97M-V": -0.97}, {"member": "TiN(111), with a full layer of NH in the places of the next N", "note": "1.1 per nm²; no bond to the surface; its class is unchecked against measurements", "r²SCAN+rVV10": -0.53, "rev-vdW-DF2": -0.46, "vdW-DF2": -0.51}, {"member": "GaN(0001), with NH₂ on three in four of the top Ga atoms and NH₃ on the rest", "note": "1.0 per nm²; no bond to the surface; the search also met a lower product of a reaction, at -1.61 eV in r²SCAN+rVV10; its class is unchecked against measurements", "r²SCAN+rVV10": -0.52, "rev-vdW-DF2": -0.43, "RPBE-D3": -0.46, "HSE06-D3": -0.61, "ωB97M-V": -0.59}, {"member": "θ-TaN(0001), with a full layer of NH in the places of the next N", "note": "1.1 per nm²; no bond to the surface; its class is unchecked against measurements", "r²SCAN+rVV10": -0.55, "rev-vdW-DF2": -0.47, "vdW-DF2": -0.52}], "agreement": {"margin": 0.05, "all methods": {"on_each_member's_sign": {"agree": 5, "disagree": 0}, "on_each_pair's_order": {"agree": 4, "disagree": 0, "too_close_to_tell": 6}}, "rev-vdW-DF2 against r²SCAN+rVV10": {"on_each_member's_sign": {"agree": 5, "disagree": 0}, "on_each_pair's_order": {"agree": 4, "disagree": 0, "too_close_to_tell": 6}, "mean_difference": 0.094, "mean_absolute_difference_as_percent_of_the_mean_size": 15.6, "mean_absolute_difference_in_changes_between_members_as_percent_of_their_mean_size": 23.0}, "RPBE-D3 against r²SCAN+rVV10": {"on_each_member's_sign": {"agree": 3, "disagree": 0}, "on_each_pair's_order": {"agree": 2, "disagree": 0, "too_close_to_tell": 1}, "mean_difference": 0.0833, "mean_absolute_difference_as_percent_of_the_mean_size": 13.0, "mean_absolute_difference_in_changes_between_members_as_percent_of_their_mean_size": 36.1}, "HSE06-D3 against r²SCAN+rVV10": {"on_each_member's_sign": {"agree": 3, "disagree": 0}, "on_each_pair's_order": {"agree": 2, "disagree": 0, "too_close_to_tell": 1}, "mean_difference": -0.143, "mean_absolute_difference_as_percent_of_the_mean_size": 22.3, "mean_absolute_difference_in_changes_between_members_as_percent_of_their_mean_size": 41.7}, "ωB97M-V against r²SCAN+rVV10": {"on_each_member's_sign": {"agree": 3, "disagree": 0}, "on_each_pair's_order": {"agree": 2, "disagree": 0, "too_close_to_tell": 1}, "mean_difference": -0.0767, "mean_absolute_difference_as_percent_of_the_mean_size": 11.9, "mean_absolute_difference_in_changes_between_members_as_percent_of_their_mean_size": 5.6}, "vdW-DF2 against r²SCAN+rVV10": {"on_each_member's_sign": {"agree": 2, "disagree": 0}, "on_each_pair's_order": {"agree": 0, "disagree": 0, "too_close_to_tell": 1}, "mean_difference": 0.025, "mean_absolute_difference_as_percent_of_the_mean_size": 4.6, "mean_absolute_difference_in_changes_between_members_as_percent_of_their_mean_size": null}}}]}